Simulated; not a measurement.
{"property": "ideal compressive strength", "host": "WC", "host_structure": "WC-type", "load": "compression along [0 0 0 1]", "series": ["Ideal strengths of WC-type WC", "The ideal strength of WC-type crystals in compression along [0 0 0 1]"], "definition": "The crystal is shortened along [0 0 0 1], which is z, with its atoms and the other five stresses relaxed. The stress and strain along z count as positive in compression. The x axis is along [2 -1 -1 0]. The ideal strength is the first peak of the true stress against the engineering strain, along a path that keeps the cell's periodicity and the symmetry that the load leaves. It is an upper bound for a crystal with no defects, and real ones usually fail far below it.", "method": "r²SCAN, PBEsol and RPBE each relaxed the crystal and followed its own path, in VASP 6.6.1 (a patched build), in a cell of 2 atoms with 9,261 k-points and Methfessel–Paxton smearing of 0.2 eV. All values are from plane waves to 600 eV and the PAW datasets W_sv_GW and C_GW_new. Stresses were corrected for the basis's Pulay stress. An optimiser of ours relaxed whatever the load's symmetry leaves free, until what was left should change the stress by about 1% or 0.02 GPa, though a point, even the peak, can be some 6% high where the crystal is about to give way. The highest point was then nudged, within that symmetry, and relaxed again more tightly. A fall of under 2% or 0.12 GPa isn't counted as a peak. The peak is the highest calculated point, so its strain can be off by half a step, and its stress can be about 2% low. The runs had no spin, and at the highest stress a start from parallel moments found no lower state. r²SCAN's path was tested near its highest stress, and further back if it was unstable there. The test took the phonons by finite displacements (Phonopy), at the 16 wavevectors of a supercell of 32 atoms with 288 k-points, and long waves in every direction from the elastic constants under that stress. It misses instabilities at other wavevectors, and any that has healed by that strain. Wavevectors are in the conventional cell's reciprocal vectors. There is no spin–orbit coupling, zero-point motion or temperature.", "known_errors": "Values of this sort haven't been checked against measurements. In a sample of cases, a finer k-mesh with less smearing moved most peaks by under 1%, but several metals' by up to 7%. Where a curve pauses, the mesh can also decide whether that pause counts as the first peak, and so change the value severalfold. Single points in a second code, our DFT code, on the same structures gave most peak stresses within 2%, and all over 1 GPa within 6%. A metal's first slope is less certain than its peak. ", "peak_stress_GPa": {"r2SCAN": 237.3, "PBEsol": 233.2, "RPBE": 219.7}, "agreement": "The methods span 17.6 GPa, or 8% of their mean size.", "strain_at_the_peak_percent": {"r2SCAN": 18.0, "PBEsol": 18.0, "RPBE": 18.0}, "how_the_path_ends": {"r2SCAN, PBEsol and RPBE": "The stress passes through a smooth peak."}, "earlier_instability": "In r²SCAN no tested phonon or long wave is clearly unstable at a strain of 18.0%, where the stress is 100% of its highest.", "peak_stress_over_modulus_under_this_load_r2SCAN": 0.254, "unstrained_crystal": {"space_group": "P-6m2 (187)", "conventional_cell_to_which_the_indices_refer": {"r2SCAN": {"a_ang": 2.912, "c_ang": 2.836, "gamma": 120.0}, "PBEsol": {"a_ang": 2.899, "c_ang": 2.828, "gamma": 120.0}, "RPBE": {"a_ang": 2.933, "c_ang": 2.857, "gamma": 120.0}}, "modulus_under_this_load_from_the_elastic_constants_r2SCAN_GPa": 936, "the_same_from_a_parabola_through_the_path's_first_three_points_r2SCAN_GPa": 930, "structure_r2SCAN": {"cell_ang": [[2.912, 0.0, 0.0], [-1.456, 2.522, 0.0], [0.0, 0.0, 2.836]], "atoms_ang": ["W 0.000 0.000 0.000", "C 0.000 1.681 1.418"]}}, "path_r2SCAN": {"columns": ["strain_percent", "stress_GPa", "energy_meV_per_atom", "volume_change_percent", "strain_along_x_percent", "strain_along_y_percent", "the_W–C_bond_that_stretches_most_ang"], "rows": ["0.0 | 0.0 | 0.0 | 0.0 | 0.0 | 0.0 | 2.199", "0.8 | 7.61 | 2.0 | -0.5 | 0.1 | 0.1 | 2.194", "2.0 | 19.7 | 12.6 | -1.3 | 0.4 | 0.4 | 2.186", "4.0 | 41.4 | 52.5 | -2.5 | 0.8 | 0.8 | 2.173", "6.0 | 65.3 | 123.0 | -3.7 | 1.2 | 1.2 | 2.162", "8.0 | 91.2 | 227.6 | -4.8 | 1.7 | 1.7 | 2.151", "10.0 | 119.8 | 369.9 | -5.8 | 2.3 | 2.3 | 2.141", "12.0 | 150.7 | 554.6 | -6.8 | 2.9 | 2.9 | 2.133", "14.0 | 183.1 | 785.5 | -7.7 | 3.6 | 3.6 | 2.126", "16.0 | 215.1 | 1064.8 | -8.3 | 4.5 | 4.5 | 2.122", "18.0 | 237.3 | 1390.8 | -8.0 | 5.9 | 5.9 | 2.127", "19.0 | 234.0 | 1565.1 | -7.0 | 7.2 | 7.2 | 2.136", "20.0 | 226.8 | 1736.8 | -5.7 | 8.6 | 8.6 | 2.149"]}, "tests_of_stability_r2SCAN": {"columns": ["strain_percent", "lowest_phonon", "stiffness_of_the_softest_long_wave_GPa"], "rows": ["18.0 | 1.03i THz at q = (0, 0.5, 0.5) | 82.2"]}, "path_PBEsol_strain_percent_and_stress_GPa": "0.0 -0.05; 0.8 7.41; 2.0 19.2; 4.0 40.4; 6.0 63.9; 8.0 89.4; 10.0 117.5; 12.0 147.9; 14.0 179.7; 16.0 211.2; 18.0 233.2; 19.0 230.1; 20.0 224.1", "path_RPBE_strain_percent_and_stress_GPa": "0.0 0.0; 0.8 6.99; 2.0 18.1; 4.0 38.0; 6.0 60.1; 8.0 84.1; 10.0 110.5; 12.0 139.3; 14.0 169.5; 16.0 199.3; 18.0 219.7; 19.0 216.3; 20.0 210.3", "at_the_highest_stress_r2SCAN": {"space_group": "P-6m2 (187)", "stresses_xx_yy_zz_yz_xz_xy_GPa_tension_positive": [-0.16, -0.16, -237.3, 0.0, 0.0, 0.0], "bonds_in_the_cell_with_their_lengths_unstrained_and_here_ang": ["6 W–C: 2.20 to 2.13"], "new_neighbours_ang": ["1 W–W: 2.33", "1 C–C: 2.33"], "structure": {"cell_ang": [[3.084, 0.0, 0.0], [-1.542, 2.671, 0.0], [0.0, 0.0, 2.325]], "atoms_ang": ["W 0.000 0.000 0.000", "C 0.000 1.781 1.163"]}}, "run_times": ["r²SCAN relaxation of the crystal, in VASP (2 atoms): 256 s on 16 vCPUs (AMD EPYC).", "r²SCAN relaxations along the path, in VASP (2 atoms): 522 s on 16 vCPUs (AMD EPYC).", "r²SCAN single point at the peak, and a trial of moments, in VASP (2 atoms): 105 s on 16 vCPUs (AMD EPYC).", "r²SCAN phonons and stiffness of the unstrained crystal, in VASP (32 atoms): 1,684 s on 32 vCPUs (Intel Xeon).", "r²SCAN phonons and stiffness of the strained crystal, in VASP (32 atoms): 3,654 s on 32 vCPUs (AMD EPYC).", "PBEsol relaxation of the crystal, in VASP (2 atoms): 64 s on 16 vCPUs (AMD EPYC).", "PBEsol relaxations along the path, in VASP (2 atoms): 292 s on 16 vCPUs (Intel Xeon).", "RPBE relaxation of the crystal, in VASP (2 atoms): 47 s on 16 vCPUs (AMD EPYC).", "RPBE relaxations along the path, in VASP (2 atoms): 339 s on 16 vCPUs (AMD EPYC)."]}